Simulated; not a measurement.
{"formula": "Sr5Ga2F16", "space_group": "Ccce", "property": "Bader charges", "method": {"name": "r²SCAN, with Bader's analysis of the density", "program": "our DFT code", "known_error": "In our tests on over 100 crystals, our DFT code's and VASP's mean charges of an element differed by 0.01 e in the median, and by about 0.3 e at most, in perchlorates, where our DFT code's match a calculation with all the electrons."}, "notes": ["Sites are numbered by element in the order of the structure's list, and are given only where an element's atoms differ by 0.05 e or more.", "A Bader charge is not an oxidation state: in a salt it's usually smaller, and in an alloy it also counts how the atoms share the space.", "Our own script averages the atoms' charges, and gives any maximum of the density on a bond between two like atoms of a non-metal or metalloid to those atoms.", "The remaining notes are on the crystal's structure and ground state.", "The gap of a halide in r²SCAN is typically 25 to 35% too narrow, by our tests."], "values": {"mean_charges_e": {"Sr": 1.74, "Ga": 2.2, "F": -0.82}, "charges_of_unlike_sites_e": {"F1": -0.81, "F2": -0.81, "F3": -0.8, "F4": -0.86}, "mean_basin_volumes_Å3": {"Sr": 16.6, "Ga": 6.3, "F": 14.6}}, "structure": {"origin_choice": 2, "cell": {"a": 7.525, "b": 12.625, "c": 14.233}, "sites": [["Sr", "4a", 0, 0.25, 0.25], ["Sr", "8g", 0, 0.25, 0.5335], ["Sr", "8h", 0.25, 0, 0.118], ["Ga", "8h", 0.25, 0, 0.3678], ["F", "16i", 0.0428, 0.0871, 0.8694], ["F", "16i", 0.1405, 0.0816, 0.4625], ["F", "16i", 0.167, 0.0872, 0.2715], ["F", "16i", 0.1894, 0.198, 0.1011]], "relaxed_in": "r²SCAN", "starting_structure": "a guess, made by putting other elements into another crystal's structure, and relaxing or resizing it with learned potentials"}, "ground_state": {"method": "r²SCAN", "program": "our DFT code", "energy_above_hull_meV_per_atom": 4, "magnetic_order": "none"}, "notes_on_the_results": {"notes": ["The basins leave out 3% of the cell, where the density is under 0.001 electrons per bohr³."]}, "run_times": {"this_property": ["Our DFT code, r²SCAN single point with Bader charges (46 atoms, 75 k-points): 26 s on 16 vCPUs (AMD EPYC)."]}}